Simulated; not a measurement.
{"material": "Pnma YF₃(010) on F-43m LuNiSb(110)", "family": "junctions of semiconductors and insulators", "design": {"substrate": "LuNiSb", "film": "YF3", "fit": 1}, "method": "One abrupt interface between two stoichiometric slabs in vacuum, at 0 K, with the film strained to the substrate. Indices are on the axes of each space group's standard setting. Each crystal was relaxed beforehand in r²SCAN+rVV10 in VASP. The learned potential PET-MAD ranked its faces and endings, and with D3 chose the arrangement, and but for magnetic metals and some other magnets set the film's thinning and inner displacements and each slab's far face, which DFT holds as they are. r²SCAN+rVV10 in our DFT code (PAW, 480 eV, dipole correction) relaxed up to 6 Å on each side of the interface, and the same atoms of each slab alone, for up to three pairs of endings. The values are those of the pair with the highest work of separation less the cost of its two cuts, which is the potential's less what the bare slabs gain in DFT. Band edges are those of the unstrained bulk crystals in HSE06, plus any spin–orbit shift from r²SCAN in VASP, lined up by the atoms' potentials in each slab's middle, and followed to the interface along any field there.", "check_against_measurements": {"summary": "The valence offsets were compared with published measurements on 103 pairs, whatever face was measured, and the conduction offsets on 40, many of them derived from measured gaps. They were 0.91 and 0.93 eV off (root mean square). Half of the valence offsets were within 0.38 eV, but 19 missed by over 1 eV, and the worst by 3.9 eV. Sorted afterwards, those with a face that is said to be made neutral by a partly filled plane, or with a warning of a field, did no better than predicting no change, and those with a gap of over 6 eV were about 1.2 eV off. The work and the dipole are unchecked. About a fifth of the library was added after this comparison: most of its magnets, ordered alloys and semimetals, every crystal of over 24 atoms, and those with Pr, Nd or a noble gas.", "properties": {"valence offset": {"bar": "missed, with a mean error in a change of 0.92 eV, against a bar of 0.35 and 1.76 for predicting no change", "least_change_taken_as_resolved": "0.95 eV"}, "conduction offset": {"bar": "missed, with a mean error in a change of 0.70 eV, against a bar of 0.35 and 1.42 for predicting no change", "least_change_taken_as_resolved": "0.95 eV"}}}, "known_limit": "Where our DFT code holds a lanthanide's 4f shell in the core, it uses pslibrary's PAW files with an added f projector. That projector was set by agreement with VASP, so a repeat in VASP isn't wholly independent.", "warnings": ["The 4f electrons of Lu are held in the core, as for a trivalent atom, by pslibrary's PAW files with an added f projector that was set by agreement with VASP.", "Nothing tests how far the two crystals would react in time, or whether this interface could be grown. Other faces, endings or oxygen contents can give very different values."], "substrate": {"formula": "LuNiSb", "space_group": "F-43m", "lattice_lengths_A": [6.199, 6.199, 6.199], "face": "(110)", "cells_in_the_ending": 1, "outer_planes_before_relaxing": "LuNiSb, LuNiSb at 2.2 Å", "on_the_relaxed_bare_face": "each element's outermost atom lies at a depth of 0.0 Å for Sb, 0.1 Å for Lu and 0.3 Å for Ni", "hse06_gap_eV": 0.34, "r2scan_rvv10_gap_without_spin_orbit_coupling_eV": 0.32, "spin_orbit_coupling_included": true, "bare_ionisation_energy_eV": 3.82, "bare_electron_affinity_eV": 3.48}, "film": {"formula": "YF3", "space_group": "Pnma", "lattice_lengths_A": [6.37, 6.835, 4.34], "face": "(010)", "cells_in_the_ending": 1, "outer_planes_before_relaxing": "F₂, Y₂F₂ at 1.3 Å, F₂ at 2.6 Å", "on_the_relaxed_bare_face": "each element's outermost atom lies at a depth of 0.0 Å for F and 1.3 Å for Y", "note": "The lattice lengths are the unstrained crystal's, and the bare levels the strained film's.", "hse06_gap_eV": 10.31, "r2scan_rvv10_gap_without_spin_orbit_coupling_eV": 8.72, "spin_orbit_coupling_included": true, "bare_ionisation_energy_eV": 10.87, "bare_electron_affinity_eV": 0.56}, "fit": "1 cell of YF₃(010) on 1 of LuNiSb(110), with [001] along [1-10], in 27.2 Å² and 81 atoms; the film is strained by +1.0% and −2.7% in the plane and +1.0% along its normal", "values": {"valence_offset_eV": -7.25, "conduction_offset_eV": 2.72, "work_of_separation_J_per_m2": 0.82, "shortest_distance_across_A": 2.18, "interface_dipole_eV": -0.2, "alignment": "straddling (type I), with the lower conduction edge in LuNiSb and the higher valence edge in LuNiSb"}, "standard_errors": {}, "definitions": {"valence_offset_eV": "The film's valence edge less the substrate's.", "conduction_offset_eV": "The film's conduction edge less the substrate's.", "work_of_separation_J_per_m2": "The energy to part the interface into two relaxed slabs, with the film still strained.", "shortest_distance_across_A": "The shortest distance between an atom of the substrate and one of the film.", "interface_dipole_eV": "How far joining raises the film's levels against the substrate's, from where a common vacuum level puts them."}, "search": ["the learned potential PET-MAD, with D3's dispersion, relaxed 32 placings, and has a work of separation of 0.87 J/m² for this one", "LuNiSb ends, before relaxing and in one cell of its face, in LuNiSb, LuNiSb at 2.2 Å", "YF₃ ends, before relaxing and in one cell of its face, in F₂, Y₂F₂ at 1.3 Å, F₂ at 2.6 Å"], "other_endings": [], "bonding": "shortest distance across 2.18 Å (F–Lu, the film's atom first); contacts within 1.17 times their covalent radii and 0.7 Å of both atoms' shortest: F–Lu 3.7 per nm² at 2.18 Å, Y–Sb 3.7 per nm² at 3.53 Å", "structure": {"cell_A": [[4.383, 0.0, 0.0], [0.0, 6.199, 0.0], [0.0, 0.0, 57.6]], "symbols": "Lu Ni Sb Lu Ni Sb Lu Ni Sb Lu Ni Sb Lu Ni Sb Lu Ni Sb Lu Ni Sb Lu Ni Sb Lu Ni Sb Lu Ni Sb Lu Ni Sb F F Y Y F F F F F F Y Y F F F F F F Y Y F F F F F F Y Y F F F F F F Y Y F F F F F F Y Y F F F F", "substrate_atoms": 33, "positions_from_the_learned_potential_A": [[0.0, 0.01, 6.78], [2.19, 4.6, 6.93], [4.38, 3.12, 6.69], [2.19, 3.09, 8.96], [4.38, 1.53, 8.98], [2.19, 0.01, 8.97], [4.38, 6.19, 11.17], [2.19, 4.65, 11.16], [4.38, 3.09, 11.17], [2.19, 3.1, 13.35], [0.0, 1.55, 13.35], [2.19, 0.0, 13.35], [0.0, 6.2, 15.54], [2.19, 4.65, 15.54], [0.0, 3.1, 15.54], [2.19, 3.1, 17.73], [0.0, 1.55, 17.73], [2.19, 0.0, 17.73], [0.0, 0.0, 19.93], [2.19, 4.65, 19.93], [0.0, 3.1, 19.93], [2.19, 3.1, 22.12], [0.0, 1.55, 22.12], [2.19, 0.0, 22.12], [4.38, 6.19, 24.32], [2.19, 4.65, 24.3], [4.38, 3.09, 24.3], [2.19, 3.1, 26.51], [4.38, 1.53, 26.47], [2.18, 0.03, 26.52], [4.32, 0.02, 28.78], [2.16, 4.62, 28.51], [0.02, 3.12, 28.72], [0.52, 2.25, 50.91], [1.49, 5.35, 50.91], [1.78, 3.57, 49.63], [0.23, 0.47, 49.63], [2.56, 1.4, 49.68], [3.83, 4.5, 49.68], [1.52, 5.4, 48.3], [0.48, 2.3, 48.3], [2.66, 3.34, 47.46], [3.74, 0.24, 47.46], [2.36, 5.18, 46.16], [4.04, 2.08, 46.16], [1.71, 1.14, 46.14], [0.3, 4.24, 46.14], [3.75, 0.23, 44.86], [2.64, 3.33, 44.86], [0.45, 2.3, 43.99], [1.56, 5.4, 43.99], [1.84, 3.54, 42.69], [0.16, 0.45, 42.69], [2.49, 1.39, 42.7], [3.9, 4.49, 42.69], [1.56, 5.39, 41.4], [0.45, 2.3, 41.4], [2.64, 3.33, 40.54], [3.75, 0.23, 40.53], [2.36, 5.18, 39.24], [4.04, 2.08, 39.24], [1.71, 1.14, 39.24], [0.3, 4.24, 39.24], [3.75, 0.23, 37.95], [2.64, 3.33, 37.95], [0.45, 2.3, 37.08], [1.56, 5.4, 37.08], [1.86, 3.53, 35.83], [0.16, 0.45, 35.81], [2.49, 1.37, 35.78], [3.91, 4.49, 35.77], [1.56, 5.38, 34.49], [0.5, 2.27, 34.44], [2.7, 3.28, 33.69], [3.74, 0.27, 33.57], [2.4, 5.12, 32.42], [4.05, 2.1, 32.28], [1.64, 1.02, 32.14], [0.29, 4.28, 32.29], [3.72, 0.2, 30.9], [2.53, 3.32, 31.22]], "relaxed_positions_A": [[0.0, 0.01, 6.78], [2.19, 4.6, 6.93], [4.38, 3.12, 6.69], [2.19, 3.09, 8.96], [4.38, 1.53, 8.98], [2.19, 0.01, 8.97], [4.38, 6.19, 11.17], [2.19, 4.65, 11.16], [4.38, 3.09, 11.17], [2.19, 3.1, 13.35], [0.0, 1.55, 13.35], [2.19, 0.0, 13.35], [0.0, 6.2, 15.54], [2.19, 4.65, 15.54], [0.0, 3.1, 15.54], [2.19, 3.1, 17.73], [0.0, 1.55, 17.73], [2.19, 0.0, 17.73], [0.0, 0.0, 19.93], [2.19, 4.65, 19.93], [0.0, 3.1, 19.93], [2.19, 3.1, 22.12], [0.0, 1.55, 22.12], [2.19, 0.0, 22.12], [4.38, 6.18, 24.32], [2.19, 4.65, 24.3], [4.39, 3.09, 24.31], [2.2, 3.08, 26.49], [4.38, 1.5, 26.48], [2.18, 0.01, 26.52], [4.32, -0.04, 28.73], [2.17, 4.58, 28.49], [0.03, 3.08, 28.72], [0.52, 2.28, 50.79], [1.49, 5.38, 50.79], [1.78, 3.6, 49.51], [0.23, 0.5, 49.51], [2.57, 1.43, 49.57], [3.83, 4.53, 49.57], [1.53, 5.43, 48.18], [0.49, 2.33, 48.18], [2.66, 3.37, 47.35], [3.74, 0.27, 47.35], [2.36, 5.21, 46.04], [4.04, 2.11, 46.04], [1.72, 1.17, 46.03], [0.3, 4.27, 46.03], [3.76, 0.26, 44.74], [2.64, 3.36, 44.74], [0.45, 2.33, 43.87], [1.56, 5.43, 43.87], [1.85, 3.57, 42.58], [0.17, 0.48, 42.58], [2.49, 1.42, 42.58], [3.91, 4.52, 42.58], [1.56, 5.42, 41.29], [0.45, 2.33, 41.29], [2.65, 3.36, 40.42], [3.76, 0.26, 40.42], [2.36, 5.21, 39.13], [4.04, 2.11, 39.13], [1.72, 1.17, 39.13], [0.3, 4.27, 39.13], [3.76, 0.26, 37.84], [2.64, 3.36, 37.84], [0.45, 2.33, 36.97], [1.56, 5.43, 36.97], [1.85, 3.57, 35.69], [0.17, 0.49, 35.67], [2.5, 1.41, 35.7], [3.91, 4.53, 35.67], [1.57, 5.43, 34.39], [0.51, 2.31, 34.34], [2.72, 3.32, 33.6], [3.74, 0.32, 33.48], [2.4, 5.15, 32.31], [4.05, 2.12, 32.1], [1.66, 1.05, 32.06], [0.28, 4.31, 32.24], [3.75, 0.16, 30.83], [2.47, 3.35, 31.15]], "largest_force_eV_per_A": 0.019}, "run_times": ["structure search with the learned potential PET-MAD and D3 (81 atoms): 176 s on 16 vCPUs (AMD EPYC).", "r²SCAN+rVV10 potentials and edges of a bulk crystal in our DFT code (3 atoms): 5 s on 16 vCPUs (AMD EPYC).", "HSE06 band edges of a bulk crystal in our DFT code (3 atoms): 75 s on 16 vCPUs (AMD EPYC).", "r²SCAN+rVV10 potentials and edges of a bulk crystal in our DFT code (16 atoms): 5 s on 16 vCPUs (AMD EPYC).", "HSE06 band edges of a bulk crystal in our DFT code (16 atoms): 9 s on 16 vCPUs (Intel Xeon).", "r²SCAN+rVV10 relaxation of a slab in our DFT code, 2 runs (33 to 81 atoms): 243 to 2,621 s each on 16 vCPUs (AMD EPYC).", "r²SCAN+rVV10 single point of a slab in our DFT code, 2 runs (33 to 81 atoms): 117 to 641 s each on 16 vCPUs (AMD EPYC).", "r²SCAN+rVV10 relaxation of a slab in our DFT code (48 atoms): 53 s on 16 vCPUs (AMD EPYC).", "r²SCAN+rVV10 single point of a slab in our DFT code (48 atoms): 29 s on 16 vCPUs (AMD EPYC)."]}